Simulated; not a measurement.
{"material": "Fm-3m Rh(100) on I4₁/a CaZnF₄(001)", "family": "metals on semiconductors and insulators", "design": {"substrate": "CaZnF4", "film": "Rh", "fit": 1}, "method": "One abrupt interface between two stoichiometric slabs in vacuum, at 0 K, with the film strained to the substrate. Indices are on the axes of each space group's standard setting. Each crystal was relaxed beforehand in r²SCAN+rVV10 in VASP. The learned potential PET-MAD ranked its faces and endings, and with D3 chose the arrangement, and but for magnetic metals and some other magnets set the film's thinning and inner displacements and each slab's far face, which DFT holds as they are. r²SCAN+rVV10 in our DFT code (PAW, 480 eV, dipole correction) relaxed up to 6 Å on each side of the interface, and the same atoms of each slab alone, for up to three pairs of endings. The values are those of the pair with the highest work of separation less the cost of its two cuts, which is the potential's less what the bare slabs gain in DFT. Band edges are those of the unstrained bulk crystals in HSE06, plus any spin–orbit shift from r²SCAN in VASP, lined up by the atoms' potentials in each slab's middle, and followed to the interface along any field there.", "check_against_measurements": {"summary": "The barriers were compared with published measurements on 249 pairs, whatever face was measured and with a pair's two barriers related by its measured gap, and were 0.45 eV off for electrons and 0.53 for holes (root mean square), with the largest misses on wide gaps. Their differences between two substrates under one metal beat predicting none, though for electrons only narrowly without the gaps of over 5 eV, but those between two metals on one substrate didn't: they were 0.44 eV off against 0.38, though 70% of those measured at 0.2 eV or more had the right sign. The works were compared with those of 62 pairs, mostly from liquid drops on ceramics or glass and then raised by 28% (the median by which the solid metals' calculated surface energies exceed their liquids' measured surface tensions), and were 0.76 J/m² too high on average, most of all on nitrides, SiC and diamond, and their differences were worse than predicting none (1.04 against 0.54 J/m²). The dipole is unchecked. Where two metals' barriers were calculated to differ by 0.65 eV or more, the measured difference was typically a third of that, so a ranking of metals is the calculation's, and may not hold in real contacts. The 25 electron barriers that were calculated at 0.6 eV or less, with 1.5 eV or more for holes, were 0.5 eV too low on average. About a fifth of the library was added after this comparison: most of its magnets, ordered alloys and semimetals, every crystal of over 24 atoms, and those with Pr, Nd or a noble gas. Eleven electron barriers with those metals, seven of them Cr's, were then 0.77 eV off, or 0.43 without Cr on BN, which was 2.2 eV too low. Three more were stopped unfinished.", "properties": {"electron barrier": {"bar": "missed, with an error in a change of substrate of 0.63 eV, against a bar of 0.40 and 1.31 for predicting no change", "least_change_taken_as_resolved": "0.65 eV"}, "hole barrier": {"bar": "missed, with an error in a change of substrate of 0.80 eV, against a bar of 0.40 and 1.71 for predicting no change", "least_change_taken_as_resolved": "0.8 eV"}}, "failed": {"a barrier's change between two metals on one substrate": "an error of 0.44 eV, against a bar of 0.40 and 0.38 for predicting no change", "work of separation": "an error in a change of 1.04 J/m², against a bar of 0.45 and 0.54 for predicting no change"}}, "known_limit": "Against measurements of liquid metals on crystals with a gap, this method's works of separation did worse than predicting no change. They are those of ideal, clean faces, and can be many times the measured ones, above all on diamond, SiC and nitrides. Our DFT code often warns that a k-mesh, which is shifted off Γ, lacks the crystal's symmetry. For 107 bulk crystals with that warning, the HSE06 gaps were within 0.1 eV of VASP's. Its effect on the slabs is untested.", "warnings": ["Nothing tests how far the two crystals would react in time, or whether this interface could be grown. Other faces, endings or oxygen contents can give very different values."], "substrate": {"formula": "CaZnF4", "space_group": "I4_1/a", "lattice_lengths_A": [5.239, 5.239, 10.921], "face": "(001)", "cells_in_the_ending": 1, "outer_planes_before_relaxing": "F₂, CaZn at 1.0 Å, F₂ at 2.0 Å, F₂ at 2.7 Å", "on_the_relaxed_bare_face": "each element's outermost atom lies at a depth of 0.0 Å for F, 0.8 Å for Zn and 1.0 Å for Ca", "hse06_gap_eV": 7.82, "r2scan_rvv10_gap_without_spin_orbit_coupling_eV": 6.02, "spin_orbit_coupling_included": true, "bare_ionisation_energy_eV": 10.4, "bare_electron_affinity_eV": 2.58}, "film": {"formula": "Rh", "space_group": "Fm-3m", "lattice_lengths_A": [3.795, 3.795, 3.795], "face": "(100)", "cells_in_the_ending": 1, "outer_planes_before_relaxing": "Rh, Rh at 1.9 Å", "note": "The lattice lengths are the unstrained crystal's, and the bare levels the strained film's.", "bare_work_function_eV": 5.2}, "fit": "4 cells of Rh(100) on 1 of CaZnF₄(001), with [01-1] along [100], in 27.5 Å² and 70 atoms; the film is strained by −2.4% and −2.4% in the plane and +2.1% along its normal", "values": {"electron_barrier_eV": 2.47, "hole_barrier_eV": 5.35, "work_of_separation_J_per_m2": 0.71, "shortest_distance_across_A": 2.18, "interface_dipole_eV": 0.15}, "standard_errors": {}, "definitions": {"electron_barrier_eV": "The substrate's conduction edge less the Fermi level.", "hole_barrier_eV": "The Fermi level less the substrate's valence edge.", "work_of_separation_J_per_m2": "The energy to part the interface into two relaxed slabs, with the film still strained.", "shortest_distance_across_A": "The shortest distance between an atom of the substrate and one of the film.", "interface_dipole_eV": "How far joining raises the film's levels against the substrate's, from where a common vacuum level puts them."}, "search": ["the learned potential PET-MAD, with D3's dispersion, relaxed 32 placings, and has a work of separation of 0.76 J/m² for this one", "CaZnF₄ ends, before relaxing and in one cell of its face, in F₂, CaZn at 1.0 Å, F₂ at 2.0 Å, F₂ at 2.7 Å"], "other_endings": [], "bonding": "shortest distance across 2.18 Å (Rh–F, the film's atom first); contacts within 1.17 times their covalent radii and 0.7 Å of both atoms' shortest: Rh–F 7.3 per nm² at 2.18–2.22 Å, Rh–Zn 3.6 per nm² at 2.89 Å, Rh–Ca 3.6 per nm² at 3.47 Å", "structure": {"cell_A": [[5.239, 0.0, 0.0], [0.0, 5.239, 0.0], [0.0, 0.0, 46.08]], "symbols": "F F Ca Zn F F F F Ca Zn F F F F Ca Zn F F F F Ca Zn F F F F Ca Zn F F F F Ca Zn F F F F Ca Zn F F Rh Rh Rh Rh Rh Rh Rh Rh Rh Rh Rh Rh Rh Rh Rh Rh Rh Rh Rh Rh Rh Rh Rh Rh Rh Rh Rh Rh", "substrate_atoms": 42, "positions_from_the_learned_potential_A": [[4.13, 3.94, 7.12], [1.11, 1.3, 7.12], [2.62, 2.62, 8.12], [5.24, 0.0, 7.92], [3.88, 0.94, 8.97], [1.35, 4.3, 8.97], [1.39, 1.71, 9.88], [3.85, 3.54, 9.88], [2.62, 0.0, 10.78], [5.24, 2.62, 10.84], [0.95, 4.0, 11.79], [4.29, 1.24, 11.79], [1.66, 1.27, 12.55], [3.57, 3.97, 12.55], [0.0, 0.0, 13.55], [2.62, 2.62, 13.55], [1.27, 3.57, 14.55], [3.97, 1.66, 14.55], [3.97, 4.28, 15.28], [1.27, 0.95, 15.28], [0.0, 2.62, 16.28], [2.62, 0.0, 16.28], [3.57, 1.35, 17.28], [1.66, 3.89, 17.28], [4.28, 3.89, 18.01], [0.95, 1.35, 18.01], [2.62, 2.62, 19.01], [0.0, 0.0, 19.01], [3.89, 0.95, 20.01], [1.35, 4.28, 20.01], [1.43, 1.65, 20.82], [3.83, 3.59, 20.8], [2.63, 5.23, 21.8], [0.01, 2.63, 21.61], [0.87, 4.01, 22.66], [4.41, 1.21, 22.63], [1.86, 1.24, 23.79], [3.46, 4.0, 23.75], [0.01, 0.01, 24.33], [2.69, 2.6, 24.91], [1.21, 3.76, 25.4], [4.44, 1.86, 25.29], [4.44, 1.56, 38.96], [3.12, 2.87, 37.09], [1.81, 4.19, 35.17], [3.12, 2.88, 33.23], [1.81, 4.18, 31.3], [3.12, 2.86, 29.39], [1.84, 4.23, 27.47], [1.82, 1.56, 38.96], [0.5, 2.87, 37.09], [4.43, 4.19, 35.17], [0.5, 2.88, 33.23], [4.42, 4.19, 31.3], [0.51, 2.88, 29.38], [4.42, 4.17, 27.53], [4.44, 4.18, 38.96], [3.12, 0.25, 37.09], [1.81, 1.57, 35.17], [3.12, 0.26, 33.23], [1.81, 1.56, 31.3], [3.09, 0.23, 29.35], [1.84, 1.59, 27.48], [1.82, 4.18, 38.96], [0.5, 0.25, 37.09], [4.43, 1.57, 35.17], [0.5, 0.26, 33.23], [4.43, 1.57, 31.31], [0.48, 0.27, 29.38], [4.47, 1.53, 27.47]], "relaxed_positions_A": [[4.13, 3.94, 7.12], [1.11, 1.3, 7.12], [2.62, 2.62, 8.12], [5.24, 0.0, 7.92], [3.88, 0.94, 8.97], [1.35, 4.3, 8.97], [1.39, 1.71, 9.88], [3.85, 3.54, 9.88], [2.62, 0.0, 10.78], [5.24, 2.62, 10.84], [0.95, 4.0, 11.79], [4.29, 1.24, 11.79], [1.66, 1.27, 12.55], [3.57, 3.97, 12.55], [0.0, 0.0, 13.55], [2.62, 2.62, 13.55], [1.27, 3.57, 14.55], [3.97, 1.66, 14.55], [3.97, 4.28, 15.28], [1.27, 0.95, 15.28], [0.0, 2.62, 16.28], [2.62, 0.0, 16.28], [3.57, 1.35, 17.28], [1.66, 3.89, 17.28], [4.28, 3.89, 18.01], [0.95, 1.35, 18.01], [2.62, 2.62, 19.01], [0.0, 0.0, 19.01], [3.89, 0.95, 20.01], [1.35, 4.28, 20.01], [1.41, 1.66, 20.79], [3.85, 3.59, 20.77], [2.63, 5.23, 21.82], [0.0, 2.64, 21.66], [0.88, 4.03, 22.64], [4.39, 1.21, 22.61], [1.84, 1.25, 23.74], [3.49, 3.95, 23.68], [-0.01, 0.02, 24.32], [2.69, 2.57, 24.92], [1.34, 3.9, 25.35], [4.5, 1.9, 25.25], [4.44, 1.56, 38.96], [3.13, 2.87, 37.09], [1.82, 4.19, 35.16], [3.12, 2.88, 33.23], [1.81, 4.18, 31.3], [3.12, 2.88, 29.37], [1.83, 4.2, 27.46], [1.82, 1.56, 38.96], [0.51, 2.87, 37.09], [4.44, 4.19, 35.16], [0.5, 2.88, 33.23], [4.43, 4.19, 31.29], [0.51, 2.87, 29.36], [4.43, 4.19, 27.53], [4.44, 4.18, 38.96], [3.13, 0.25, 37.09], [1.82, 1.57, 35.16], [3.12, 0.26, 33.23], [1.82, 1.56, 31.29], [3.12, 0.26, 29.34], [1.84, 1.57, 27.5], [1.82, 4.18, 38.96], [0.51, 0.25, 37.09], [4.44, 1.57, 35.16], [0.5, 0.26, 33.23], [4.44, 1.57, 31.3], [0.5, 0.26, 29.37], [4.44, 1.56, 27.44]], "largest_force_eV_per_A": 0.044}, "run_times": ["structure search with the learned potential PET-MAD and D3 (70 atoms): 116 s on 16 vCPUs (AMD EPYC).", "r²SCAN+rVV10 potentials and edges of a bulk crystal in our DFT code (12 atoms): 9 s on 16 vCPUs (AMD EPYC).", "HSE06 band edges of a bulk crystal in our DFT code (12 atoms): 11 s on 16 vCPUs (AMD EPYC).", "r²SCAN+rVV10 relaxation of a slab in our DFT code, 3 runs (28 to 70 atoms): 38 to 226 s each on 16 vCPUs (Intel Xeon).", "r²SCAN+rVV10 single point of a slab in our DFT code, 3 runs (28 to 70 atoms): 63 to 127 s each on 16 vCPUs (Intel Xeon)."]}